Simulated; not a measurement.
{"series": "The wires of NiSi2 (fluorite) along [100]", "what_changes": "the diameter, and with it the cross-section's shape and any surplus element", "about": "These values are gathered from the members' own records, and the series may have further members that aren't given here. A pair of members is compared in the methods that have both. The methods disagree on it if two put it in opposite orders, each by more than any stated margin, and it's otherwise too close to tell if one is within that margin. Signs are counted likewise. A percentage is null where the mean size is within the margin. Agreement between methods doesn't show that they're right.", "quantities": [{"quantity": "the ballistic conductance per area along [100], in 1/(fΩ m²)", "methods_and_checks": ["Plane-wave DFT in VASP, for perfect, free-standing cuts through the crystal, relaxed in r²SCAN in their shortest repeat, and scaled to each other method's lattice. Sizes are nominal. The ballistic conductance counts the open channels at 300 K, and isn't a resistivity. It hasn't been checked against measurements."], "members": [{"member": "0.43 nm, of Ni2Si4", "note": "An atom moved by 0.9 Å from the ideal cut, so this has partly rebuilt itself, and may no longer have the named faces or the crystal's packing. In r²SCAN, PBEsol and RPBE it has a gap, so only thermal carriers conduct, and their number is very unsure, as these functionals usually underestimate gaps. The work function is then counted from within that gap.", "r²SCAN": 0.0379, "PBEsol": 0.0526, "RPBE": 0.144}, {"member": "0.61 nm, of Ni4Si8", "note": "An atom moved by 1.7 Å from the ideal cut, so this has partly rebuilt itself, and may no longer have the named faces or the crystal's packing. It has moments in r²SCAN, unlike the bulk in these runs. r²SCAN tends to overestimate a metal's moments, so they may be too large or spurious. Only r²SCAN's values are of a state with spin, as the other methods' final runs have none, which is part of their spread. In r²SCAN two starts ended in different states of the spins, and this is the lowest that we found.", "r²SCAN": 0.653, "PBEsol": 0.694, "RPBE": 0.659}, {"member": "0.86 nm, of Ni8Si16", "note": "It has moments in r²SCAN, unlike the bulk in these runs. r²SCAN tends to overestimate a metal's moments, so they may be too large or spurious. Only r²SCAN's values are of a state with spin, as the other methods' final runs have none, which is part of their spread. In r²SCAN two starts ended in different states of the spins, and this is the lowest that we found.", "r²SCAN": 0.641, "PBEsol": 0.728, "RPBE": 0.795}, {"member": "1.05 nm, of Ni12Si24", "r²SCAN": 0.436, "PBEsol": 0.471, "RPBE": 0.448}, {"member": "1.21 nm, of Ni16Si32", "note": "In r²SCAN the conductance changes by over half within 0.1 eV of the chemical potential, so a small error in the levels would move it much.", "r²SCAN": 0.382, "PBEsol": 0.502, "RPBE": 0.535}, {"member": "1.66 nm, of Ni30Si60", "r²SCAN": 0.328, "PBEsol": 0.368, "RPBE": 0.352}, {"member": "2.01 nm, of Ni44Si88", "r²SCAN": 0.339, "PBEsol": 0.37, "RPBE": 0.353}], "agreement": {"margin": 0.02, "all methods": {"on_each_member's_sign": {"agree": 7, "disagree": 0}, "on_each_pair's_order": {"agree": 18, "disagree": 1, "too_close_to_tell": 2}}, "PBEsol against r²SCAN": {"on_each_member's_sign": {"agree": 7, "disagree": 0}, "on_each_pair's_order": {"agree": 18, "disagree": 1, "too_close_to_tell": 2}, "mean_difference": 0.0527, "mean_absolute_difference_as_percent_of_the_mean_size": 13.1, "mean_absolute_difference_in_changes_between_members_as_percent_of_their_mean_size": 16.9}, "RPBE against r²SCAN": {"on_each_member's_sign": {"agree": 7, "disagree": 0}, "on_each_pair's_order": {"agree": 18, "disagree": 1, "too_close_to_tell": 2}, "mean_difference": 0.067, "mean_absolute_difference_as_percent_of_the_mean_size": 16.7, "mean_absolute_difference_in_changes_between_members_as_percent_of_their_mean_size": 31.9}}}, {"quantity": "the excess energy over the bulk and any surplus element, for the nominal surface, in J/m²", "methods_and_checks": ["Plane-wave DFT in VASP, for perfect, free-standing cuts through the crystal, relaxed in r²SCAN in their shortest repeat, and scaled to each other method's lattice. Sizes are nominal. The ballistic conductance counts the open channels at 300 K, and isn't a resistivity. It hasn't been checked against measurements."], "members": [{"member": "0.43 nm, of Ni2Si4", "note": "An atom moved by 0.9 Å from the ideal cut, so this has partly rebuilt itself, and may no longer have the named faces or the crystal's packing. In r²SCAN, PBEsol and RPBE it has a gap, so only thermal carriers conduct, and their number is very unsure, as these functionals usually underestimate gaps. The work function is then counted from within that gap.", "r²SCAN": 1.82, "PBEsol": 1.91, "RPBE": 1.39}, {"member": "0.61 nm, of Ni4Si8", "note": "An atom moved by 1.7 Å from the ideal cut, so this has partly rebuilt itself, and may no longer have the named faces or the crystal's packing. It has moments in r²SCAN, unlike the bulk in these runs. r²SCAN tends to overestimate a metal's moments, so they may be too large or spurious. Only r²SCAN's values are of a state with spin, as the other methods' final runs have none, which is part of their spread. In r²SCAN two starts ended in different states of the spins, and this is the lowest that we found.", "r²SCAN": 1.64, "PBEsol": 1.7, "RPBE": 1.24}, {"member": "0.86 nm, of Ni8Si16", "note": "It has moments in r²SCAN, unlike the bulk in these runs. r²SCAN tends to overestimate a metal's moments, so they may be too large or spurious. Only r²SCAN's values are of a state with spin, as the other methods' final runs have none, which is part of their spread. In r²SCAN two starts ended in different states of the spins, and this is the lowest that we found.", "r²SCAN": 1.68, "PBEsol": 1.76, "RPBE": 1.29}, {"member": "1.05 nm, of Ni12Si24", "r²SCAN": 1.53, "PBEsol": 1.61, "RPBE": 1.15}, {"member": "1.21 nm, of Ni16Si32", "note": "In r²SCAN the conductance changes by over half within 0.1 eV of the chemical potential, so a small error in the levels would move it much.", "r²SCAN": 1.52, "PBEsol": 1.61, "RPBE": 1.16}, {"member": "1.66 nm, of Ni30Si60", "r²SCAN": 1.43, "PBEsol": 1.54, "RPBE": 1.1}, {"member": "2.01 nm, of Ni44Si88", "r²SCAN": 1.49, "PBEsol": 1.58, "RPBE": 1.14}], "agreement": {"margin": 0.03, "all methods": {"on_each_member's_sign": {"agree": 7, "disagree": 0}, "on_each_pair's_order": {"agree": 18, "disagree": 0, "too_close_to_tell": 3}}, "PBEsol against r²SCAN": {"on_each_member's_sign": {"agree": 7, "disagree": 0}, "on_each_pair's_order": {"agree": 18, "disagree": 0, "too_close_to_tell": 3}, "mean_difference": 0.0857, "mean_absolute_difference_as_percent_of_the_mean_size": 5.4, "mean_absolute_difference_in_changes_between_members_as_percent_of_their_mean_size": 10.8}, "RPBE against r²SCAN": {"on_each_member's_sign": {"agree": 7, "disagree": 0}, "on_each_pair's_order": {"agree": 18, "disagree": 0, "too_close_to_tell": 3}, "mean_difference": -0.377, "mean_absolute_difference_as_percent_of_the_mean_size": 23.8, "mean_absolute_difference_in_changes_between_members_as_percent_of_their_mean_size": 25.7}}}]}